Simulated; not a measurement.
{"reaction": "AlCl3 + AlI3 → AlCl2I + AlClI2", "what": "Exchange of ligands in the gas: Cl on Al changes places with I on the Al of AlI3.", "about": "One reaction of two uncharged molecules in the gas. The first is a precursor for atomic layer or chemical vapour deposition, a fragment of one or the product of its earlier exchanges, and the other a co-reactant, etchant, by-product or radical that it may meet. Such reactions run where doses overlap, and are only analogues of those on a surface. The reaction was listed by rule, so the same pair may react faster in another way, and its molecules may never have been made. Each is taken as a monomer, though some, such as BH3 and many of Al's, dimerise. Formulas show which atoms are joined, and no multiple bonds.", "method": {"program": "PySCF 2.15.1, in Gaussian basis sets with density fitting. Elements beyond Kr have scalar-relativistic core potentials, and lighter ones no relativity.", "search": "The learned potential OrbMol-v2 searched each molecule's shapes, conformers and spins. It sought the path from random guesses with the bonds half made, and by drawing the free molecules together, and followed each saddle down on both sides. Isomers of one complex are taken to interconvert freely.", "structures": "The lowest few forms of each molecule and the lowest path's saddles were relaxed in ωB97X-D3(BJ), in def2-TZVP with def2-SVP on C and H. So were that path's intermediates, and the reactants' complex and the deepest one where the potential binds them by over 34 kJ/mol, in one whole spin. That functional also gave the harmonic vibrations (by finite differences), the dipoles, the Mayer bond orders and the Hirshfeld charges, whose free atoms are spherical, spin-restricted Hartree–Fock ones.", "energies": "Single points on those structures in def2-TZVPD, with no counterpoise correction. ωB97M-V is the main method, and each molecule has the spin that is lowest in it. Open shells are unrestricted, and so is a singlet saddle, pair's complex or molecule with a partly filled d shell, where ωB97X-D3(BJ) finds that lower. Those states were tested for stability only in that functional, from which the others start. The d⁰ molecules of Cr, Ru and Os were tested too, unless a doubt says otherwise, but are taken as open shells only where all four functionals prefer that by 8 kJ/mol or more, since exact exchange favours it. Other singlet molecules are restricted and untested. r²SCAN has no exact exchange, and usually puts barriers too low. Spin–orbit coupling is left out, but for the levels of free O, OH and halogen atoms, which are from separate first-order PBE0 runs in our DFT code.", "CCSD(T)": "On restricted Hartree–Fock orbitals with a frozen core, in def2-TZVPP, plus MP2's change on going to def2-QZVPP. It isn't extrapolated to a complete basis. Transition metals' outer s and p shells, and the d shells of Ga to Br and In to I, are correlated in these valence bases with no counterpoise correction, which overbinds their saddles and complexes (by up to 26 kJ/mol, or 39%, in a few tests in MP2).", "thermal_terms": "Ideal gases at 1 bar, of rigid rotors with unscaled harmonic vibrations, each in one conformer. The entropy of modes under about 100 cm⁻¹ is damped by Grimme's formula. All the methods share these terms.", "rates": "Transition-state theory from the free reactants over each saddle, with Eckart's tunnelling. That is in series with their meeting, as hard spheres 5 Å across, and with the products' parting, by detailed balance with such a meeting (or for a single product, with its falling apart at kT/h). They're forward rates, in the limit of high pressure, with any complex in a steady state. An error of 10 kJ/mol changes one eightfold at 300 °C. The shared entropies' error can be tenfold too, and isn't in the spread."}, "known_errors": ["Against measurements on small molecules, ωB97M-V missed three of our five marks. Its reaction enthalpies are off by 7 kJ/mol on average (8%) in 27 cases with no transition metal, which passed, and by 20 (24%) in 14 with one, which missed. Its 16 rates of abstraction are off threefold on average, which passed. Its 12 other rates are off twentyfold, and their changes between like cases by 106%, which missed. The worst are its only two of transition metals: Ti(NMe2)4 with NH3 is ten million times too slow, for no known reason, and Fe(CO)4 with H2, which changes spin, 20,000 times too fast. Its 20 activation energies are off by 7 kJ/mol (42%), which missed. In that order CCSD(T), which lacks that Ti case, is off by 6%, 16%, elevenfold, eightfold and 21%. Four more cases have no calculated rate. Nearly all the rates are of silanes and germanes, and none is of Mo, W, Ru, Rh or Ir, nor of an exchange between centres, a silylation, an addition to an oxo or a transfer of O.", "In 47 random cases with a rate, most of them small, a separate search from other random starts gave one over ten times higher in 1 (2%), by 300,000 times, and over ten times lower in 2.", "DFT refines only the potential's lowest saddle for a stage, unless that fails. "], "molecules": {"AlCl3": {"spin": "singlet", "reacting_bonds": ["Al–Cl 2.07 Å, order 1.27"], "charges_e": ["Al +0.54"], "dipole_D": 0.0, "symmetry_number": 6}, "AlI3": {"spin": "singlet", "reacting_bonds": ["Al–I 2.43 Å, order 1.29"], "charges_e": ["Al +0.35"], "dipole_D": 0.01, "symmetry_number": 6}, "AlCl2I": {"spin": "singlet", "reacting_bonds": ["Al–I 2.42 Å, order 1.29"], "charges_e": ["Al +0.47"], "dipole_D": 0.6, "symmetry_number": 2}, "AlClI2": {"spin": "singlet", "reacting_bonds": ["Al–Cl 2.07 Å, order 1.26"], "charges_e": ["Al +0.41"], "dipole_D": 0.55, "symmetry_number": 2}}, "reaction_enthalpy_at_298_K_kJ_mol": {"ωB97M-V": 1.5, "PW6B95-D3(BJ)": 2.6, "PBE0-D3(BJ)": 2.3, "r²SCAN-D4": 1.8, "CCSD(T)": 2.6, "range": "1.1 kJ/mol, of values near zero", "signs": "too near zero to tell"}, "of_which_zero_point_kJ_mol": 0.0, "reaction_entropy_at_298_K_J_mol_K": 20.9, "ωB97M-V_reaction_free_energy_at_1_bar_kJ_mol": {"100 °C": -6.4, "200 °C": -8.6, "300 °C": -10.9, "400 °C": -13.2}, "paths": [{"whole_spin": "singlet", "tries": 64, "path": "The lowest found. A lower one may exist.", "stages": [{"no_barrier": "On the potential the free reactants can fall together into an intermediate with both the old and the new bonds with no barrier. ωB97X-D3(BJ) single points at 21 places on that approach, from +1 to -155 kJ/mol over those molecules in their lowest spins, show none over 4 kJ/mol, though one between two of them wouldn't show, and that functional and basis tend to bind more than ωB97M-V does."}, {"no_barrier": "On the potential the free products can fall together into an intermediate with both the old and the new bonds with no barrier. ωB97X-D3(BJ) single points at 25 places on that approach, from +1 to -157 kJ/mol over those molecules in their lowest spins, show none over 4 kJ/mol, though one between two of them wouldn't show, and that functional and basis tend to bind more than ωB97M-V does."}], "lowest_complexes_found": [{"what": "an intermediate with both the old and the new bonds", "enthalpy_over_the_free_reactants_at_298_K_kJ_mol": {"ωB97M-V": -112.8, "PW6B95-D3(BJ)": -119.2, "PBE0-D3(BJ)": -120.6, "r²SCAN-D4": -108.9, "range": "11.7 kJ/mol, 10% of their mean size", "signs": "agree"}, "entropy_at_298_K_J_mol_K": -158.8, "parting": ["Al–Cl 2.25 Å, order 0.72", "Al–I 2.60 Å, order 0.74"], "forming": ["Al–I 2.59 Å, order 0.75", "Al–Cl 2.27 Å, order 0.68"], "charge_on_the_first_reactants_atoms_e": -0.07}, {"what": "the products' complex", "enthalpy_over_the_free_reactants_at_298_K_kJ_mol": {"ωB97M-V": -120.3, "PW6B95-D3(BJ)": -123.7, "PBE0-D3(BJ)": -125.1, "r²SCAN-D4": -116.4, "range": "8.7 kJ/mol, 7% of their mean size", "signs": "agree"}, "entropy_at_298_K_J_mol_K": -166.7, "parting": ["Al–Cl 2.26 Å, order 0.71", "Al–I 4.59 Å, order 0.00"], "forming": ["Al–I 2.43 Å, order 1.28", "Al–Cl 2.27 Å, order 0.69"], "other_bonds_between_the_two": ["Cl–Al 2.27 Å, order 0.69"], "charge_on_the_first_reactants_atoms_e": 0.09}]}], "rates": {"no_saddle": "The methods enter only by the reaction's free energy, so their agreement says nothing of the rate's error.", "°C": [100, 200, 300, 400], "log10_rate_constant_cm3_per_molecule_and_s": {"hard spheres": [-9.7, -9.7, -9.6, -9.6]}, "ωB97M-V_log10_chance_per_collision": [-0.1, -0.1, 0.0, 0.0], "ωB97M-V_limited_at_300_°C_by": "the reactants' meeting, so this is only a ceiling, and the need to line up can make the real rate far lower"}, "run_times": ["search over shapes, conformers and spins, with the learned potential OrbMol-v2, 4 runs (4 atoms): 13 to 15 s each on 4 vCPUs (AMD EPYC).", "ωB97X-D3(BJ) relaxations and vibrations, and single points in four functionals, in PySCF (4 atoms): 68 s on 4 vCPUs (AMD EPYC).", "ωB97X-D3(BJ) relaxations and vibrations, and single points in four functionals, in PySCF, 3 runs (4 atoms): 58 to 127 s each on 8 vCPUs (AMD EPYC).", "search for a reaction's path, with the learned potential OrbMol-v2 (8 atoms): 127 s on 16 vCPUs (AMD EPYC).", "ωB97X-D3(BJ) single points along a path, in PySCF, 2 runs (8 atoms): 390 to 584 s each on 16 vCPUs (AMD EPYC, Intel Xeon).", "ωB97X-D3(BJ) relaxation of a complex, its vibrations, and single points in four functionals, in PySCF, 2 runs (8 atoms): 832 to 860 s each on 16 vCPUs (Intel Xeon).", "CCSD(T) in a triple-zeta basis, and MP2 in that and a quadruple-zeta one, in PySCF (4 atoms): 81 s on 4 vCPUs (AMD EPYC).", "CCSD(T) in a triple-zeta basis, and MP2 in that and a quadruple-zeta one, in PySCF, 3 runs (4 atoms): 86 to 289 s each on 8 vCPUs (AMD EPYC, Intel Xeon)."]}